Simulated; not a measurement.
{"material": "Pm-3m SrTl(110) on R32 Ga₇Te₁₀(01-12)", "family": "metals on semiconductors and insulators", "design": {"substrate": "Ga7Te10", "film": "SrTl", "fit": 1}, "method": "One abrupt interface between two stoichiometric slabs in vacuum, at 0 K, with the film strained to the substrate. Indices are on the axes of each space group's standard setting. Each crystal was relaxed beforehand in r²SCAN+rVV10 in VASP. The learned potential PET-MAD ranked its faces and endings, and with D3 chose the arrangement, and but for magnetic metals and some other magnets set the film's thinning and inner displacements and each slab's far face, which DFT holds as they are. r²SCAN+rVV10 in our DFT code (PAW, 480 eV, dipole correction) relaxed up to 6 Å on each side of the interface, and the same atoms of each slab alone, for up to three pairs of endings. The values are those of the pair with the highest work of separation less the cost of its two cuts, which is the potential's less what the bare slabs gain in DFT. Band edges are those of the unstrained bulk crystals in HSE06, plus any spin–orbit shift from r²SCAN in VASP, lined up by the atoms' potentials in each slab's middle, and followed to the interface along any field there.", "check_against_measurements": {"summary": "The barriers were compared with published measurements on 249 pairs, whatever face was measured and with a pair's two barriers related by its measured gap, and were 0.45 eV off for electrons and 0.53 for holes (root mean square), with the largest misses on wide gaps. Their differences between two substrates under one metal beat predicting none, though for electrons only narrowly without the gaps of over 5 eV, but those between two metals on one substrate didn't: they were 0.44 eV off against 0.38, though 70% of those measured at 0.2 eV or more had the right sign. The works were compared with those of 62 pairs, mostly from liquid drops on ceramics or glass and then raised by 28% (the median by which the solid metals' calculated surface energies exceed their liquids' measured surface tensions), and were 0.76 J/m² too high on average, most of all on nitrides, SiC and diamond, and their differences were worse than predicting none (1.04 against 0.54 J/m²). The dipole is unchecked. Where two metals' barriers were calculated to differ by 0.65 eV or more, the measured difference was typically a third of that, so a ranking of metals is the calculation's, and may not hold in real contacts. The 25 electron barriers that were calculated at 0.6 eV or less, with 1.5 eV or more for holes, were 0.5 eV too low on average. About a fifth of the library was added after this comparison: most of its magnets, ordered alloys and semimetals, every crystal of over 24 atoms, and those with Pr, Nd or a noble gas. Eleven electron barriers with those metals, seven of them Cr's, were then 0.77 eV off, or 0.43 without Cr on BN, which was 2.2 eV too low. Three more were stopped unfinished.", "properties": {"electron barrier": {"bar": "missed, with an error in a change of substrate of 0.63 eV, against a bar of 0.40 and 1.31 for predicting no change", "least_change_taken_as_resolved": "0.65 eV"}, "hole barrier": {"bar": "missed, with an error in a change of substrate of 0.80 eV, against a bar of 0.40 and 1.71 for predicting no change", "least_change_taken_as_resolved": "0.8 eV"}}, "failed": {"a barrier's change between two metals on one substrate": "an error of 0.44 eV, against a bar of 0.40 and 0.38 for predicting no change", "work of separation": "an error in a change of 1.04 J/m², against a bar of 0.45 and 0.54 for predicting no change"}}, "known_limit": "Against measurements of liquid metals on crystals with a gap, this method's works of separation did worse than predicting no change. They are those of ideal, clean faces, and can be many times the measured ones, above all on diamond, SiC and nitrides.", "warnings": ["Only those faces of Ga₇Te₁₀ that have small cells were tried, so it may have one of lower energy.", "Nothing tests how far the two crystals would react in time, or whether this interface could be grown. Other faces, endings or oxygen contents can give very different values."], "caution": "Some of these results are doubtful; see the notes after them.", "substrate": {"formula": "Ga7Te10", "space_group": "R32", "lattice_lengths_A": [14.383, 14.383, 17.891], "face": "(01-12)", "cells_in_the_ending": 1, "outer_planes_before_relaxing": "Te, Ga₂Te at 0.7 Å, GaTe at 1.1 Å, Te₂ at 1.6 Å (the cut goes through a plane of Te₂, and leaves it partly filled, with Te)", "on_the_relaxed_bare_face": "each element's outermost atom lies at a depth of 0.0 Å for Te and 1.3 Å for Ga", "hse06_gap_eV": 1.49, "r2scan_rvv10_gap_without_spin_orbit_coupling_eV": 1.15, "spin_orbit_coupling_included": true, "bare_ionisation_energy_eV": 5.57, "bare_electron_affinity_eV": 4.08}, "film": {"formula": "SrTl", "space_group": "Pm-3m", "lattice_lengths_A": [4.033, 4.033, 4.033], "face": "(110)", "cells_in_the_ending": 1, "outer_planes_before_relaxing": "SrTl, SrTl at 2.9 Å", "on_the_relaxed_bare_face": "each element's outermost atom lies at a depth of 0.0 Å for Sr and 0.1 Å for Tl", "note": "The lattice lengths are the unstrained crystal's, and the bare levels the strained film's.", "bare_work_function_eV": 3.16}, "fit": "6 cells of SrTl(110) on 1 of Ga₇Te₁₀(01-12), with [1-12] along [01-1-1], in 147.0 Å² and 196 atoms; the film is strained by +3.5% and +2.9% in the plane and −1.6% along its normal", "values": {"electron_barrier_eV": 0.65, "hole_barrier_eV": 0.84, "work_of_separation_J_per_m2": 1.25, "shortest_distance_across_A": 2.79, "interface_dipole_eV": -1.57}, "standard_errors": {"electron_barrier_eV": 0.08, "hole_barrier_eV": 0.08, "interface_dipole_eV": 0.08}, "definitions": {"electron_barrier_eV": "The substrate's conduction edge less the Fermi level.", "hole_barrier_eV": "The Fermi level less the substrate's valence edge.", "work_of_separation_J_per_m2": "The energy to part the interface into two relaxed slabs, with the film still strained.", "shortest_distance_across_A": "The shortest distance between an atom of the substrate and one of the film.", "interface_dipole_eV": "How far joining raises the film's levels against the substrate's, from where a common vacuum level puts them.", "standard_errors": "Rough allowances for tied endings, a field in a slab, charge in r²SCAN's bands or a semimetal's gap on the k-mesh. They aren't statistical, and leave out the method's own error."}, "search": ["the learned potential PET-MAD, with D3's dispersion, relaxed 32 placings, and has a work of separation of 1.21 J/m² for this one", "Ga₇Te₁₀ ends, before relaxing and in one cell of its face, in Te, Ga₂Te at 0.7 Å, GaTe at 1.1 Å, Te₂ at 1.6 Å (the cut goes through a plane of Te₂, and leaves it partly filled, with Te)", "SrTl ends, before relaxing and in one cell of its face, in SrTl, SrTl at 2.9 Å"], "other_endings": [], "bonding": "shortest distance across 2.79 Å (Tl–Ga, the film's atom first); contacts within 1.17 times their covalent radii and 0.7 Å of both atoms' shortest: Tl–Ga 2.0 per nm² at 2.79–3.06 Å, Sr–Ga 4.1 per nm² at 2.87–3.43 Å, Tl–Te 2.0 per nm² at 3.00–3.26 Å, Sr–Te 8.2 per nm² at 3.16–3.75 Å", "structure": {"cell_A": [[10.224, 0.0, 0.0], [0.0, 14.383, 0.0], [0.0, 0.0, 56.0]], "symbols": "Te Ga Ga Te Ga Te Te Te Te Ga Te Te Te Ga Te Ga Ga Ga Ga Te Ga Te Te Te Ga Te Te Te Te Ga Te Ga Ga Te Te Ga Ga Te Ga Te Te Te Te Ga Te Te Te Ga Te Ga Ga Ga Ga Te Ga Te Te Te Ga Te Te Te Te Ga Te Ga Ga Te Te Ga Ga Te Ga Te Te Te Te Ga Te Te Te Ga Te Ga Ga Ga Ga Te Ga Te Te Te Ga Te Te Te Te Ga Te Ga Ga Te Te Ga Ga Te Ga Te Te Te Te Ga Te Te Te Ga Te Ga Ga Ga Ga Te Ga Te Te Te Ga Te Te Te Te Ga Te Ga Ga Te Sr Tl Sr Tl Sr Tl Sr Tl Sr Tl Sr Tl Sr Tl Sr Tl Sr Tl Sr Tl Sr Tl Sr Tl Sr Tl Sr Tl Sr Tl Sr Tl Sr Tl Sr Tl Sr Tl Sr Tl Sr Tl Sr Tl Sr Tl Sr Tl Sr Tl Sr Tl Sr Tl Sr Tl Sr Tl Sr Tl", "substrate_atoms": 136, "positions_from_the_learned_potential_A": [[0.3, 5.99, 7.13], [9.06, 10.29, 8.24], [4.65, 3.67, 8.02], [7.86, 12.61, 7.96], [9.47, 0.11, 8.81], [7.32, 8.45, 8.35], [8.71, 2.45, 8.37], [4.73, 0.68, 8.73], [1.29, 10.12, 8.63], [1.19, 7.51, 8.88], [3.77, 7.21, 9.47], [2.02, 3.57, 9.6], [4.52, 11.44, 10.1], [6.68, 1.88, 9.95], [1.13, 13.74, 10.41], [6.94, 12.2, 10.5], [2.99, 1.35, 10.59], [8.12, 8.37, 10.81], [3.73, 4.99, 10.94], [10.02, 6.6, 11.07], [4.26, 9.13, 11.23], [6.25, 4.32, 10.77], [8.83, 10.8, 11.75], [7.22, 0.08, 11.88], [9.83, 0.29, 12.42], [9.84, 2.92, 12.47], [6.19, 7.91, 12.58], [2.18, 9.57, 12.86], [3.7, 1.23, 13.09], [1.04, 7.19, 13.33], [3.05, 5.44, 13.49], [7.16, 10.14, 13.71], [1.98, 3.02, 13.72], [0.32, 13.11, 14.33], [5.43, 11.93, 14.33], [8.88, 3.02, 14.95], [3.7, 10.14, 14.96], [7.81, 5.44, 15.18], [9.82, 7.19, 15.34], [7.16, 1.23, 15.57], [8.68, 9.57, 15.81], [4.67, 7.91, 16.08], [1.01, 2.89, 16.2], [1.06, 0.24, 16.29], [3.67, 0.0, 16.78], [2.02, 10.77, 16.93], [4.48, 4.23, 17.32], [6.59, 9.16, 17.42], [0.92, 6.57, 17.58], [6.93, 4.98, 17.66], [2.8, 8.41, 17.92], [7.96, 1.22, 18.01], [3.83, 12.18, 18.27], [9.83, 13.76, 18.35], [4.17, 1.97, 18.52], [6.27, 11.42, 18.61], [8.73, 3.58, 19.0], [7.08, 7.19, 19.15], [9.69, 7.43, 19.65], [9.75, 10.08, 19.73], [6.09, 0.72, 19.85], [2.08, 2.37, 20.13], [3.6, 8.42, 20.36], [0.93, 0.0, 20.6], [2.95, 12.63, 20.75], [7.05, 2.95, 20.98], [1.88, 10.21, 20.99], [0.21, 5.92, 21.6], [5.32, 4.74, 21.6], [8.77, 10.21, 22.21], [3.6, 2.95, 22.22], [7.7, 12.63, 22.45], [9.72, 0.0, 22.6], [7.05, 8.42, 22.84], [8.57, 2.37, 23.07], [4.56, 0.72, 23.35], [0.9, 10.08, 23.47], [0.96, 7.43, 23.55], [3.57, 7.19, 24.05], [1.92, 3.58, 24.2], [4.37, 11.42, 24.59], [6.48, 1.97, 24.68], [0.82, 13.76, 24.84], [6.82, 12.18, 24.93], [2.69, 1.22, 25.19], [7.85, 8.41, 25.28], [3.72, 4.98, 25.54], [9.72, 6.57, 25.62], [4.06, 9.16, 25.78], [6.17, 4.23, 25.88], [8.62, 10.77, 26.27], [6.98, 0.0, 26.42], [9.59, 0.24, 26.91], [9.64, 2.89, 27.0], [5.98, 7.91, 27.12], [1.97, 9.57, 27.39], [3.49, 1.23, 27.62], [0.83, 7.19, 27.86], [2.84, 5.44, 28.02], [6.94, 10.14, 28.24], [1.77, 3.02, 28.25], [0.11, 13.11, 28.87], [5.22, 11.93, 28.87], [8.66, 3.02, 29.48], [3.49, 10.14, 29.49], [7.59, 5.44, 29.71], [9.61, 7.19, 29.87], [6.95, 1.23, 30.11], [8.47, 9.57, 30.34], [4.51, 7.9, 30.56], [0.82, 2.87, 30.73], [0.84, 0.23, 30.83], [3.46, 0.02, 31.43], [1.77, 10.74, 31.44], [4.2, 4.27, 32.02], [6.42, 9.11, 31.96], [0.68, 6.52, 32.11], [6.65, 4.98, 32.17], [2.51, 8.32, 32.25], [7.74, 1.19, 32.55], [3.57, 12.12, 32.77], [9.56, 13.72, 32.88], [3.94, 1.99, 33.22], [6.04, 11.41, 33.2], [8.67, 3.64, 33.24], [6.93, 7.15, 33.71], [9.58, 6.99, 34.58], [9.45, 9.78, 34.7], [5.93, 0.81, 34.59], [1.96, 2.25, 34.99], [3.42, 8.35, 34.7], [0.39, 0.07, 35.22], [2.35, 12.36, 35.14], [7.4, 3.01, 35.47], [1.57, 9.64, 36.07], [4.99, 4.59, 36.28], [3.05, 7.04, 48.87], [6.46, 5.85, 48.73], [4.75, 4.65, 45.96], [4.75, 8.25, 46.1], [3.05, 7.05, 43.19], [6.45, 5.85, 43.19], [4.79, 4.75, 40.41], [4.97, 8.39, 40.12], [3.04, 6.95, 37.53], [6.77, 6.35, 37.92], [3.05, 14.23, 48.87], [6.46, 13.04, 48.73], [4.75, 11.84, 45.96], [4.75, 1.06, 46.1], [3.05, 14.24, 43.19], [6.45, 13.04, 43.19], [4.79, 11.94, 40.51], [4.54, 1.06, 40.49], [3.2, 0.0, 37.38], [6.56, 12.88, 37.74], [6.45, 9.44, 48.87], [9.86, 8.24, 48.73], [8.16, 7.05, 45.96], [8.16, 10.64, 46.1], [6.45, 9.45, 43.19], [9.86, 8.25, 43.19], [8.23, 7.18, 40.54], [7.9, 10.54, 39.97], [6.29, 9.64, 36.03], [9.7, 7.91, 37.57], [6.45, 2.25, 48.87], [9.86, 1.05, 48.73], [8.16, 14.24, 45.96], [8.16, 3.45, 46.1], [6.45, 2.26, 43.19], [9.86, 1.06, 43.19], [8.18, 14.14, 40.51], [8.25, 3.81, 40.29], [6.42, 2.07, 37.99], [9.61, 0.76, 37.71], [9.86, 11.84, 48.87], [3.05, 10.64, 48.73], [1.34, 9.45, 45.96], [1.34, 13.04, 46.1], [9.86, 11.85, 43.19], [3.05, 10.65, 43.19], [1.31, 9.44, 40.32], [1.42, 13.01, 40.17], [9.84, 11.82, 37.3], [3.38, 10.79, 37.94], [9.86, 4.65, 48.87], [3.05, 3.45, 48.73], [1.34, 2.26, 45.96], [1.34, 5.85, 46.1], [9.86, 4.65, 43.19], [3.05, 3.46, 43.19], [1.16, 2.18, 40.42], [1.18, 5.71, 40.23], [9.92, 4.35, 36.72], [2.83, 3.33, 37.98]], "relaxed_positions_A": [[0.3, 5.99, 7.13], [9.06, 10.29, 8.24], [4.65, 3.67, 8.02], [7.86, 12.61, 7.96], [9.47, 0.11, 8.81], [7.32, 8.45, 8.35], [8.71, 2.45, 8.37], [4.73, 0.68, 8.73], [1.29, 10.12, 8.63], [1.19, 7.51, 8.88], [3.77, 7.21, 9.47], [2.02, 3.57, 9.6], [4.52, 11.44, 10.1], [6.68, 1.88, 9.95], [1.13, 13.74, 10.41], [6.94, 12.2, 10.5], [2.99, 1.35, 10.59], [8.12, 8.37, 10.81], [3.73, 4.99, 10.94], [10.02, 6.6, 11.07], [4.26, 9.13, 11.23], [6.25, 4.32, 10.77], [8.83, 10.8, 11.75], [7.22, 0.08, 11.88], [9.83, 0.29, 12.42], [9.84, 2.92, 12.47], [6.19, 7.91, 12.58], [2.18, 9.57, 12.86], [3.7, 1.23, 13.09], [1.04, 7.19, 13.33], [3.05, 5.44, 13.49], [7.16, 10.14, 13.71], [1.98, 3.02, 13.72], [0.32, 13.11, 14.33], [5.43, 11.93, 14.33], [8.88, 3.02, 14.95], [3.7, 10.14, 14.96], [7.81, 5.44, 15.18], [9.82, 7.19, 15.34], [7.16, 1.23, 15.57], [8.68, 9.57, 15.81], [4.67, 7.91, 16.08], [1.01, 2.89, 16.2], [1.06, 0.24, 16.29], [3.67, 0.0, 16.78], [2.02, 10.77, 16.93], [4.48, 4.23, 17.32], [6.59, 9.16, 17.42], [0.92, 6.57, 17.58], [6.93, 4.98, 17.66], [2.8, 8.41, 17.92], [7.96, 1.22, 18.01], [3.83, 12.18, 18.27], [9.83, 13.76, 18.35], [4.17, 1.97, 18.52], [6.27, 11.42, 18.61], [8.73, 3.58, 19.0], [7.08, 7.19, 19.15], [9.69, 7.43, 19.65], [9.75, 10.08, 19.73], [6.09, 0.72, 19.85], [2.08, 2.37, 20.13], [3.6, 8.42, 20.36], [0.93, 0.0, 20.6], [2.95, 12.63, 20.75], [7.05, 2.95, 20.98], [1.88, 10.21, 20.99], [0.21, 5.92, 21.6], [5.32, 4.74, 21.6], [8.77, 10.21, 22.21], [3.6, 2.95, 22.22], [7.7, 12.63, 22.45], [9.72, 0.0, 22.6], [7.05, 8.42, 22.84], [8.57, 2.37, 23.07], [4.56, 0.72, 23.35], [0.9, 10.08, 23.47], [0.96, 7.43, 23.55], [3.57, 7.19, 24.05], [1.92, 3.58, 24.2], [4.37, 11.42, 24.59], [6.48, 1.97, 24.68], [0.82, 13.76, 24.84], [6.82, 12.18, 24.93], [2.69, 1.22, 25.19], [7.85, 8.41, 25.28], [3.72, 4.98, 25.54], [9.72, 6.57, 25.62], [4.06, 9.16, 25.78], [6.17, 4.23, 25.88], [8.62, 10.77, 26.27], [6.98, 0.0, 26.42], [9.59, 0.24, 26.91], [9.64, 2.89, 27.0], [5.98, 7.91, 27.12], [1.97, 9.57, 27.39], [3.49, 1.23, 27.62], [0.83, 7.19, 27.86], [2.84, 5.44, 28.02], [6.94, 10.14, 28.24], [1.77, 3.02, 28.25], [0.11, 13.11, 28.87], [5.22, 11.93, 28.87], [8.66, 3.02, 29.48], [3.49, 10.14, 29.49], [7.59, 5.44, 29.71], [9.61, 7.19, 29.87], [6.95, 1.23, 30.11], [8.47, 9.57, 30.34], [4.49, 7.9, 30.57], [0.82, 2.87, 30.72], [0.85, 0.23, 30.83], [3.46, 0.01, 31.42], [1.78, 10.73, 31.45], [4.23, 4.23, 32.01], [6.42, 9.08, 31.95], [0.67, 6.53, 32.1], [6.68, 4.97, 32.17], [2.51, 8.32, 32.27], [7.74, 1.22, 32.55], [3.57, 12.12, 32.79], [9.56, 13.75, 32.88], [3.94, 1.96, 33.22], [6.04, 11.37, 33.2], [8.68, 3.64, 33.26], [6.94, 7.16, 33.69], [9.59, 6.98, 34.61], [9.42, 9.8, 34.72], [5.94, 0.8, 34.58], [1.95, 2.25, 34.95], [3.38, 8.34, 34.73], [0.39, 0.09, 35.24], [2.33, 12.35, 35.13], [7.39, 3.02, 35.48], [1.51, 9.6, 36.14], [4.98, 4.6, 36.21], [3.06, 7.02, 48.88], [6.47, 5.83, 48.74], [4.77, 4.63, 45.97], [4.77, 8.23, 46.11], [3.06, 7.03, 43.2], [6.47, 5.83, 43.2], [4.75, 4.69, 40.46], [5.0, 8.35, 40.1], [3.02, 6.93, 37.56], [6.75, 6.27, 37.96], [3.06, 14.21, 48.88], [6.47, 13.02, 48.74], [4.77, 11.82, 45.97], [4.77, 1.04, 46.11], [3.06, 14.22, 43.2], [6.47, 13.02, 43.2], [4.83, 11.88, 40.52], [4.58, 0.94, 40.48], [3.2, 0.01, 37.38], [6.55, 12.94, 37.72], [6.47, 9.42, 48.88], [9.88, 8.22, 48.74], [8.17, 7.03, 45.97], [8.17, 10.62, 46.11], [6.47, 9.43, 43.2], [9.87, 8.23, 43.2], [8.24, 7.16, 40.56], [7.96, 10.51, 39.95], [6.28, 9.62, 36.12], [9.6, 8.0, 37.65], [6.47, 2.23, 48.88], [9.88, 1.03, 48.74], [8.17, 14.22, 45.97], [8.17, 3.43, 46.11], [6.47, 2.24, 43.2], [9.87, 1.04, 43.2], [8.21, 14.11, 40.54], [8.2, 3.77, 40.38], [6.42, 2.11, 38.02], [9.63, 0.85, 37.74], [9.87, 11.82, 48.88], [3.06, 10.62, 48.74], [1.36, 9.43, 45.97], [1.36, 13.02, 46.11], [9.87, 11.83, 43.2], [3.06, 10.63, 43.2], [1.32, 9.45, 40.36], [1.44, 13.01, 40.17], [9.81, 11.87, 37.32], [3.35, 10.85, 37.91], [9.87, 4.63, 48.88], [3.06, 3.43, 48.74], [1.36, 2.23, 45.97], [1.36, 5.83, 46.11], [9.87, 4.63, 43.2], [3.06, 3.43, 43.2], [1.2, 2.18, 40.44], [1.21, 5.76, 40.29], [9.84, 4.45, 36.91], [2.81, 3.33, 37.91]], "largest_force_eV_per_A": 0.024}, "notes_on_the_results": {"warnings": ["The slab of Ga₇Te₁₀ carries a field, by which its levels are put 0.51 eV lower at the interface than in its middle. The values are less sure for that.", "Alone, the slab of Ga₇Te₁₀ has states deep in its gap, as a face that isn't fully reconstructed does. Its bare levels, the dipole and the work may therefore be far from a real surface's, and so may the line-up where the crystals hardly bond.", "The joined cell has rearranged, moving an atom of Sr in SrTl by 1.5 Å, and another search could end elsewhere.", "Alone, the slab of Ga₇Te₁₀ has rearranged, moving an atom of Ga by 1.4 Å. Its bare levels are that slab's, and the work is measured against it."]}, "run_times": ["structure search with the learned potential PET-MAD and D3 (196 atoms): 514 s on 16 vCPUs (AMD EPYC).", "r²SCAN+rVV10 potentials and edges of a bulk crystal in our DFT code (34 atoms): 32 s on 16 vCPUs (Intel Xeon).", "HSE06 band edges of a bulk crystal in our DFT code (34 atoms): 57 s on 60 vCPUs (AMD EPYC).", "r²SCAN+rVV10 relaxation of a slab in our DFT code, 3 runs (60 to 196 atoms): 25 to 1,471 s each on 16 vCPUs (AMD EPYC).", "r²SCAN+rVV10 single point of a slab in our DFT code (196 atoms): 455 s on 60 vCPUs (Intel Xeon).", "r²SCAN+rVV10 single point of a slab in our DFT code, 2 runs (60 to 136 atoms): 19 to 360 s each on 16 vCPUs (AMD EPYC, Intel Xeon)."]}